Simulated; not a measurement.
{"property": "nucleation of a metal on a surface: a small cluster, flat against heaped", "metal": "Ti", "atoms": 2, "substrate": "Ir(111)", "series": ["Ti clusters on Ir(111), by the number of atoms", "Clusters of 2 atoms on Ir(111), by the metal", "Clusters of 2 Ti atoms, by the substrate"], "slab": "The slab was cut from the bulk crystal, and its lowest 32 atoms are held. Its cell has 64 atoms.", "method": "Plane-wave PAW DFT, with a dipole correction, a 3×3 k-mesh and 0.15 eV of Gaussian smearing, from which the energies are extrapolated to none. r²SCAN+rVV10 (cutoff 570 eV) chose the structures. RPBE (420 eV) and PBEsol (420 eV) relaxed those again wherever they give a value, with no wider search. Each of these has its own lattice constant. In the DFT code each final energy had a search for lower electronic states with collinear spins, which doesn't try every magnetic order. There is no spin–orbit, zero-point or thermal term, and no vibrations were calculated. The free atom is in each method's lowest state, which needn't be the real atom's.", "search": "The learned potentials PET-MAD-S v1.6.0 and PET-OMat-S v1.0.0 (with D3) relaxed 200 random, grown and altered starts, and any that split or came within 4.3 Å of its periodic image was dropped. r²SCAN+rVV10 at 450 eV on a 2×2 k-mesh shifted off Γ began to relax 4 of their low structures, and went on with 1, of which 1 had the full settings. A potential also chose some of the relaxations' steps, but every structure here ends on DFT's own forces (at most 0.06 eV/Å, or 0.08 in the other relaxed methods).", "definitions": "A cluster is heaped if an atom sits on top of others, or stands over 1.2 Å above one and clearly further from the slab, so an upright one counts. Any other is called flat, and can be tilted, puckered or even three-dimensional. Either may be a saddle. One under which a bond of the slab has parted counts apart, as reacted. Reactions, alloying and defects weren't searched for. But for their difference, the energies are of the lower of flat and heaped, and a positive binding is a gain.", "known_errors": "This method missed our own marks against measurements. In r²SCAN+rVV10, dimers' binding on metals had a median error of 47% (0.09 eV; always guessing the measured median gives 34%), too strong in 6 of 14, with the right sign in 10 of 11 changes over 0.1 eV. Lone atoms' binding, nearly all on metals, had a median error of 26% (0.53 eV; always guessing the measured median gives 15%), too strong in 21 of 26, with the right sign in 48 of 62 changes over 0.1 eV. Whether the flat cluster of six is the lower gave the observed wetting in 50 of 59 pairs, and wrongly said 'wets' in 9 and 'does not wet' in 0, while guessing that metals alone are wetted gets 50. No nitride, silica or passivated face was among these. A search of twice the effort from another seed, on 25 random pairs of this sort, ended over 0.1 eV lower for 8 of 129 structures and as much higher for 1 (by at most 1.2 eV, or 11% of that one's binding against free atoms). It found 6 forms that the first hadn't, and missed 3. With a denser mesh (and a metal one layer thicker) or a wider sheet, the binding per atom of 12 clusters of four against free atoms moved by at most 0.09 eV (2%). Heaped less flat moved by at most 0.11 eV (10% of its mean size), but for one case whose new search missed the lowest heap, by 2.0 eV.", "energies_eV": {"binding per atom, against lone adatoms": {"r²SCAN+rVV10": -0.23, "RPBE": -0.2, "PBEsol": -0.22}, "binding of the last atom, against a lone adatom": {"r²SCAN+rVV10": -0.46, "RPBE": -0.41, "PBEsol": -0.43}, "energy per atom over the bulk metal": {"r²SCAN+rVV10": -1.32, "RPBE": -1.08, "PBEsol": -1.14}, "binding per atom, against free atoms": {"r²SCAN+rVV10": 6.2, "RPBE": 5.89, "PBEsol": 6.97}}, "agreement_on_the_sign": {"binding per atom, against lone adatoms": "all 3 methods agree"}, "forms_not_found": {"heaped": "The potentials' search gave no heaped structure, so DFT tried none."}, "structures_in_r²SCAN+rVV10": {"surface_cell_ang": [[10.84, 0.0], [5.42, 9.39]], "flat": {"shape": "a line", "raised_atoms": 0, "distances_between_neighbours_ang": [3.26], "each_atom's_nearest_in_the_slab_ang": ["Ir 2.30, Ir 2.35, Ir 2.48", "Ir 2.30, Ir 2.36, Ir 2.48"], "heights_over_the_clean_slab's_highest_atom_but_H_ang": [1.83, 1.83], "largest_move_of_a_slab_atom_but_H_ang": 0.2, "bader_charge_e": 2.5, "atoms'_Hirshfeld_moments_muB": [0.0, 0.0], "moment_of_the_cell_muB": 0.0, "work_function_eV": 3.64, "binding_within_the_cluster_lifted_off_and_frozen_eV": 1.02, "binding_of_that_frozen_cluster_to_the_slab_eV": 11.37, "distance_to_its_periodic_image_ang": 7.6, "atoms_from_its_middle_ang": ["Ti -1.63 0.00 0.00", "Ti 1.63 0.00 0.00"], "nearest_slab_atoms_ang": ["Ir 2.79 0.91 -1.76", "Ir -2.79 0.91 -1.76", "Ir -1.38 -1.57 -1.73", "Ir 1.38 -1.57 -1.73", "Ir 0.00 0.90 -1.63", "Ir -4.08 -1.49 -1.81"]}}, "lone_adatom": {"binding_against_the_free_atom_eV": {"r²SCAN+rVV10": 6.43, "RPBE": 6.09, "PBEsol": 7.18}, "in_r²SCAN+rVV10": {"each_atom's_nearest_in_the_slab_ang": ["Ir 2.37, Ir 2.37, Ir 2.37"], "heights_over_the_clean_slab's_highest_atom_but_H_ang": [1.79], "largest_move_of_a_slab_atom_but_H_ang": 0.12, "bader_charge_e": 1.34, "atoms'_Hirshfeld_moments_muB": [0.0], "moment_of_the_cell_muB": 0.0, "work_function_eV": 4.39}}, "free_atom's_unpaired_electrons": {"r²SCAN+rVV10": 4.0, "RPBE": 3.7, "PBEsol": 4.0}, "bulk_metal_cohesive_energy_eV": {"r²SCAN+rVV10": 4.88, "RPBE": 4.81, "PBEsol": 5.82}, "clean_slab_in_r²SCAN+rVV10": {"work_function_eV": 5.57}, "run_times": ["search for a cluster's structures on the learned potential PET-MAD-S v1.6.0, 2 runs (65 to 66 atoms): 91 to 350 s each on 8 vCPUs (AMD EPYC, Intel Xeon).", "search for a cluster's structures on the learned potential PET-OMat-S v1.0.0, 2 runs (65 to 66 atoms): 85 to 201 s each on 8 vCPUs (AMD EPYC).", "r²SCAN+rVV10 points of a first look at a cluster (first steps chosen on PET-MAD-S v1.6.0, corrected to them), in the DFT code, 5 runs (65 to 66 atoms): 346 to 1,036 s each on 8 vCPUs (AMD EPYC 9755, Intel Xeon).", "r²SCAN+rVV10 points of a first look at a cluster (first steps chosen on PET-OMat-S v1.0.0, corrected to them), in the DFT code, 4 runs (65 to 66 atoms): 391 to 1,040 s each on 8 vCPUs (AMD EPYC 9755, Intel Xeon).", "r²SCAN+rVV10 points that relax a cluster, with the search for lower states (first steps chosen on PET-MAD-S v1.6.0, corrected to them), in the DFT code, 2 runs (65 to 66 atoms): 1,129 to 1,276 s each on 16 vCPUs (AMD EPYC, Intel Xeon 6975P-C).", "RPBE points that relax a cluster, with the search for lower states (first steps chosen on PET-MAD-S v1.6.0, corrected to them), in the DFT code, 2 runs (65 to 66 atoms): 675 to 741 s each on 16 vCPUs (Intel Xeon, Intel Xeon Platinum 8259CL).", "PBEsol points that relax a cluster, with the search for lower states (first steps chosen on PET-MAD-S v1.6.0, corrected to them), in the DFT code, 2 runs (65 to 66 atoms): 320 to 686 s each on 16 vCPUs (Intel Xeon, Intel Xeon 6975P-C).", "r²SCAN+rVV10 single points of a cluster lifted off its slab, with the search for lower states, in the DFT code (2 atoms): 416 s on 8 vCPUs (Intel Xeon).", "r²SCAN+rVV10 relaxation of a bulk metal in the DFT code, 2 runs (1 to 2 atoms): 12 to 18 s each on 8 vCPUs (AMD EPYC).", "r²SCAN+rVV10 relaxation of a clean slab (64 atoms): 576 s on 16 vCPUs (AMD EPYC).", "test of whether clusters break a slab's bonds, on the learned potential PET-MAD-S v1.6.0 (68 atoms): 164 s on 4 vCPUs (AMD EPYC).", "test of whether clusters break a slab's bonds, on the learned potential PET-OMat-S v1.0.0 (68 atoms): 61 s on 4 vCPUs (AMD EPYC).", "r²SCAN+rVV10 points that relax a cluster (first steps chosen on PET-MAD-S v1.6.0, corrected to them), in the DFT code (65 atoms): 209 s on 8 vCPUs (AMD EPYC 9755).", "RPBE relaxation of a bulk metal in the DFT code, 2 runs (1 to 2 atoms): 9 s each on 8 vCPUs (AMD EPYC).", "RPBE relaxation of a clean slab, 2 runs (64 atoms): 17 to 222 s each on 16 vCPUs (AMD EPYC).", "PBEsol relaxation of a bulk metal in the DFT code, 2 runs (1 to 2 atoms): 8 to 9 s each on 8 vCPUs (AMD EPYC).", "PBEsol relaxation of a clean slab, 2 runs (64 atoms): 17 to 204 s each on 16 vCPUs (AMD EPYC).", "r²SCAN+rVV10 single point of a clean slab, with the search for lower states, in the DFT code (64 atoms): 574 s on 16 vCPUs (AMD EPYC).", "r²SCAN+rVV10 states of a free atom in the DFT code (1 atoms): 54 s on 8 vCPUs (AMD EPYC).", "RPBE single point of a clean slab, with the search for lower states, in the DFT code (64 atoms): 209 s on 16 vCPUs (AMD EPYC).", "RPBE states of a free atom in the DFT code (1 atoms): 65 s on 8 vCPUs (AMD EPYC).", "PBEsol single point of a clean slab, with the search for lower states, in the DFT code (64 atoms): 223 s on 16 vCPUs (AMD EPYC).", "PBEsol states of a free atom in the DFT code (1 atoms): 24 s on 8 vCPUs (AMD EPYC)."]}